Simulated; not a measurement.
{"material": "P6₃/mmc Os(0001) on Fddd RuAl₂(001)", "family": "metals on semiconductors and insulators", "design": {"substrate": "RuAl2", "film": "Os", "fit": 1}, "method": "One abrupt interface between two stoichiometric slabs in vacuum, at 0 K, with the film strained to the substrate. Indices are on the axes of each space group's standard setting. Each crystal was relaxed beforehand in r²SCAN+rVV10 in VASP. The learned potential PET-MAD ranked its faces and endings, and with D3 chose the arrangement, and but for magnetic metals and some other magnets set the film's thinning and inner displacements and each slab's far face, which DFT holds as they are. r²SCAN+rVV10 in our DFT code (PAW, 480 eV, dipole correction) relaxed up to 6 Å on each side of the interface, and the same atoms of each slab alone, for up to three pairs of endings. The values are those of the pair with the highest work of separation less the cost of its two cuts, which is the potential's less what the bare slabs gain in DFT. Band edges are those of the unstrained bulk crystals in HSE06, plus any spin–orbit shift from r²SCAN in VASP, lined up by the atoms' potentials in each slab's middle, and followed to the interface along any field there.", "check_against_measurements": {"summary": "The barriers were compared with published measurements on 249 pairs, whatever face was measured and with a pair's two barriers related by its measured gap, and were 0.45 eV off for electrons and 0.53 for holes (root mean square), with the largest misses on wide gaps. Their differences between two substrates under one metal beat predicting none, though for electrons only narrowly without the gaps of over 5 eV, but those between two metals on one substrate didn't: they were 0.44 eV off against 0.38, though 70% of those measured at 0.2 eV or more had the right sign. The works were compared with those of 62 pairs, mostly from liquid drops on ceramics or glass and then raised by 28% (the median by which the solid metals' calculated surface energies exceed their liquids' measured surface tensions), and were 0.76 J/m² too high on average, most of all on nitrides, SiC and diamond, and their differences were worse than predicting none (1.04 against 0.54 J/m²). The dipole is unchecked. Where two metals' barriers were calculated to differ by 0.65 eV or more, the measured difference was typically a third of that, so a ranking of metals is the calculation's, and may not hold in real contacts. The 25 electron barriers that were calculated at 0.6 eV or less, with 1.5 eV or more for holes, were 0.5 eV too low on average. About a fifth of the library was added after this comparison: most of its magnets, ordered alloys and semimetals, every crystal of over 24 atoms, and those with Pr, Nd or a noble gas. Eleven electron barriers with those metals, seven of them Cr's, were then 0.77 eV off, or 0.43 without Cr on BN, which was 2.2 eV too low. Three more were stopped unfinished.", "properties": {"electron barrier": {"bar": "missed, with an error in a change of substrate of 0.63 eV, against a bar of 0.40 and 1.31 for predicting no change", "least_change_taken_as_resolved": "0.65 eV"}, "hole barrier": {"bar": "missed, with an error in a change of substrate of 0.80 eV, against a bar of 0.40 and 1.71 for predicting no change", "least_change_taken_as_resolved": "0.8 eV"}}, "failed": {"a barrier's change between two metals on one substrate": "an error of 0.44 eV, against a bar of 0.40 and 0.38 for predicting no change", "work of separation": "an error in a change of 1.04 J/m², against a bar of 0.45 and 0.54 for predicting no change"}}, "known_limit": "Against measurements of liquid metals on crystals with a gap, this method's works of separation did worse than predicting no change. They are those of ideal, clean faces, and can be many times the measured ones, above all on diamond, SiC and nitrides.", "warnings": ["Nothing tests how far the two crystals would react in time, or whether this interface could be grown. Other faces, endings or oxygen contents can give very different values."], "caution": "Some of these results are doubtful; see the notes after them.", "substrate": {"formula": "RuAl2", "space_group": "Fddd", "lattice_lengths_A": [4.699, 7.963, 8.772], "face": "(001)", "cells_in_the_ending": 1, "outer_planes_before_relaxing": "RuAl₂, RuAl₂ at 2.2 Å", "on_the_relaxed_bare_face": "each element's outermost atom lies at a depth of 0.0 Å for Al and 0.1 Å for Ru", "hse06_gap_eV": 0.59, "r2scan_rvv10_gap_without_spin_orbit_coupling_eV": 0.18, "spin_orbit_coupling_included": true, "bare_ionisation_energy_eV": 4.34, "bare_electron_affinity_eV": 3.74}, "film": {"formula": "Os", "space_group": "P6_3/mmc", "lattice_lengths_A": [2.728, 2.728, 4.315], "face": "(0001)", "cells_in_the_ending": 1, "outer_planes_before_relaxing": "Os, Os at 2.2 Å", "note": "The lattice lengths are the unstrained crystal's, and the bare levels the strained film's.", "bare_work_function_eV": 5.53}, "fit": "3 cells of Os(0001) on 1 of RuAl₂(001), with [01-10] along [110], in 18.7 Å² and 51 atoms; the film is strained by −0.6% and −2.7% in the plane and +0.9% along its normal", "values": {"electron_barrier_eV": 0.96, "hole_barrier_eV": -0.37, "work_of_separation_J_per_m2": 5.31, "shortest_distance_across_A": 2.69, "interface_dipole_eV": 0.82}, "standard_errors": {"electron_barrier_eV": 0.37, "hole_barrier_eV": 0.37, "interface_dipole_eV": 0.37}, "definitions": {"electron_barrier_eV": "The substrate's conduction edge less the Fermi level.", "hole_barrier_eV": "The Fermi level less the substrate's valence edge.", "work_of_separation_J_per_m2": "The energy to part the interface into two relaxed slabs, with the film still strained.", "shortest_distance_across_A": "The shortest distance between an atom of the substrate and one of the film.", "interface_dipole_eV": "How far joining raises the film's levels against the substrate's, from where a common vacuum level puts them.", "standard_errors": "Rough allowances for tied endings, a field in a slab, charge in r²SCAN's bands or a semimetal's gap on the k-mesh. They aren't statistical, and leave out the method's own error."}, "search": ["the learned potential PET-MAD, with D3's dispersion, relaxed 32 placings, and has a work of separation of 5.03 J/m² for this one", "RuAl₂ ends, before relaxing and in one cell of its face, in RuAl₂, RuAl₂ at 2.2 Å", "Os ends, before relaxing and in one cell of its face, in Os, Os at 2.2 Å"], "other_endings": [], "bonding": "shortest distance across 2.69 Å (Os–Al, the film's atom first); contacts within 1.17 times their covalent radii and 0.7 Å of both atoms' shortest: Os–Al 32.1 per nm² at 2.69–2.75 Å, Os–Ru 16.0 per nm² at 2.76–2.82 Å", "structure": {"cell_A": [[4.623, 0.0, 0.0], [2.234, 4.047, 0.0], [0.0, 0.0, 50.4]], "symbols": "Ru Al Al Ru Al Al Ru Al Al Ru Al Al Ru Al Al Ru Al Al Ru Al Al Ru Al Al Ru Al Al Ru Al Al Ru Al Al Os Os Os Os Os Os Os Os Os Os Os Os Os Os Os Os Os Os", "substrate_atoms": 33, "positions_from_the_learned_potential_A": [[1.12, 2.02, 7.88], [3.49, 0.65, 7.69], [3.36, 3.39, 7.68], [6.86, 4.04, 10.03], [2.26, 1.32, 9.95], [4.59, 2.72, 9.95], [4.54, 4.04, 12.19], [2.29, 2.71, 12.16], [4.57, 1.33, 12.16], [3.43, 2.02, 14.35], [5.69, 3.36, 14.35], [1.17, 0.69, 14.35], [1.12, 2.02, 16.54], [3.48, 0.69, 16.54], [3.37, 3.36, 16.54], [0.0, 0.0, 18.73], [2.26, 1.33, 18.73], [4.6, 2.72, 18.73], [2.31, 0.0, 20.93], [2.29, 2.72, 20.93], [4.57, 1.33, 20.93], [3.43, 2.02, 23.12], [5.69, 3.36, 23.12], [1.17, 0.69, 23.12], [1.12, 2.02, 25.29], [3.49, 0.7, 25.3], [3.38, 3.35, 25.31], [0.01, 0.01, 27.46], [2.25, 1.35, 27.49], [4.6, 2.71, 27.49], [2.4, 0.01, 29.58], [2.34, 2.75, 29.74], [4.67, 1.32, 29.73], [2.3, 2.72, 42.72], [3.9, 0.01, 40.61], [2.31, 2.71, 38.42], [3.9, 0.0, 36.24], [2.31, 2.7, 34.05], [6.12, 4.05, 31.93], [4.64, 1.37, 42.72], [3.85, 2.71, 40.61], [4.64, 1.36, 38.42], [3.85, 2.7, 36.25], [4.65, 1.36, 34.05], [3.86, 2.71, 31.91], [2.35, 0.02, 42.72], [1.56, 1.36, 40.61], [2.36, 0.01, 38.42], [1.57, 1.35, 36.25], [2.36, 0.01, 34.06], [1.58, 1.33, 31.91]], "relaxed_positions_A": [[1.12, 2.02, 7.88], [3.49, 0.65, 7.69], [3.36, 3.39, 7.68], [6.86, 4.04, 10.03], [2.26, 1.32, 9.95], [4.59, 2.72, 9.95], [4.54, 4.04, 12.19], [2.29, 2.71, 12.16], [4.57, 1.33, 12.16], [3.43, 2.02, 14.35], [5.69, 3.36, 14.35], [1.17, 0.69, 14.35], [1.12, 2.02, 16.54], [3.48, 0.69, 16.54], [3.37, 3.36, 16.54], [0.0, 0.0, 18.73], [2.26, 1.33, 18.73], [4.6, 2.72, 18.73], [2.31, 0.0, 20.93], [2.29, 2.72, 20.93], [4.57, 1.33, 20.93], [3.43, 2.02, 23.12], [5.69, 3.36, 23.12], [1.17, 0.69, 23.12], [1.13, 2.02, 25.31], [3.5, 0.69, 25.32], [3.39, 3.35, 25.32], [0.03, 0.0, 27.5], [2.28, 1.35, 27.51], [4.62, 2.71, 27.51], [2.39, 0.0, 29.64], [2.32, 2.74, 29.76], [4.65, 1.32, 29.76], [2.28, 2.72, 42.77], [3.88, 0.0, 40.67], [2.28, 2.71, 38.47], [3.88, 0.01, 36.25], [2.28, 2.71, 34.1], [6.08, 4.06, 31.98], [4.62, 1.37, 42.77], [3.83, 2.7, 40.67], [4.62, 1.36, 38.47], [3.83, 2.7, 36.25], [4.62, 1.36, 34.1], [3.84, 2.73, 31.97], [2.33, 0.02, 42.77], [1.54, 1.35, 40.67], [2.34, 0.01, 38.47], [1.54, 1.36, 36.26], [2.33, 0.01, 34.11], [1.55, 1.33, 31.98]], "largest_force_eV_per_A": 0.038}, "notes_on_the_results": {"warnings": ["Alone, the slab of RuAl₂ has states deep in its gap, as a face that isn't fully reconstructed does. Its bare levels, the dipole and the work may therefore be far from a real surface's, and so may the line-up where the crystals hardly bond.", "The Fermi level has reached r²SCAN's own valence band, whose carriers hold it back, so the barriers are less sure. The edges are read just behind the relaxed atoms.", "A negative barrier's size isn't reliable, since the edges were corrected after the charge had settled, and the k-mesh misses the band's extremum. It means that there is little or no barrier, and that the other is about the gap."]}, "run_times": ["structure search with the learned potential PET-MAD and D3 (51 atoms): 91 s on 16 vCPUs (AMD EPYC).", "r²SCAN+rVV10 potentials and edges of a bulk crystal in our DFT code (6 atoms): 6 s on 16 vCPUs (AMD EPYC).", "HSE06 band edges of a bulk crystal in our DFT code (6 atoms): 12 s on 16 vCPUs (Intel Xeon).", "r²SCAN+rVV10 relaxation of a slab in our DFT code, 3 runs (18 to 51 atoms): 38 to 74 s each on 16 vCPUs (AMD EPYC).", "r²SCAN+rVV10 single point of a slab in our DFT code, 3 runs (18 to 51 atoms): 19 to 120 s each on 16 vCPUs (AMD EPYC, Intel Xeon)."]}